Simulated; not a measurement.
{"film": "amorphous In–Sn oxide (In:Sn = 9:1)", "defect": "an oxygen vacancy", "series": "Oxygen vacancies in amorphous In–Sn oxide (In:Sn = 9:1), from site to site", "method": "Plane-wave PAW DFT in our DFT code, at the one k-point (¼, ¼, ¼) and at the film's own fixed lattice. r²SCAN found the structures, with the middle of a smooth cutoff at 330 eV in the searches and then at 540 eV. HSE06, DD-PBE0 and HISS are single points at those structures, at 510 eV. DD-PBE0 has 1/ε∞ = 0.242 of exact exchange, by the film's calculated ε∞, and HISS is a double range-separated hybrid. An even number of electrons was relaxed without spin, and then tested for a lower magnetic state in r²SCAN, but in the hybrids only at saddles with a narrow gap. \"HSE06, relaxed\" is no single point, but has each structure converged again in HSE06. At each charge DFT relaxed starting structures about the site, and for a full shell that stayed there a learned potential proposed more. The lowest form at the site was taken, which needn't be the lowest in the cell. Where hops were searched, it then settled, step by step, into any lower minimum that it reaches with its electrons kept, either over less than 0.2 eV or, if that minimum is no hop away, by a way no higher than its lowest hop. Values are for the settled form unless they say otherwise. A vacancy lies at that O site of the perfect film which is left over when all O are matched to those by the least movement, so it can move while trapped electrons stay on some of the same metals. An ionised one often settles at another site, and its main level then includes that move. Annealing, which wasn't done, would let an ionised one find lower sites and the glass close up further about it, and so raise its levels. Where no other start held two electrons, some moved metals or an O by 1 to 3 Å to make room for them, and how fast such a form arises is unknown. A hop moves an O or H by over 1.5 Å to another site, or changes what an H is bonded to. It keeps any trapped electrons at every minimum and saddle on its way, and in r²SCAN has a barrier back of at least 0.15 eV. Its barrier is r²SCAN's highest saddle over the start, with no zero-point energy or correction for images. Where it has several, those within 0.1 eV of that one were tested too, and some lower ones, as where its prefactor is large. Its rate adds the waiting time over any of them that lengthens the wait by a quarter or more in some method. An untested one may still be the slowest. A rate is along that one way, and counts no time in any minimum but the start. A hop's end may fall further. A single hop may be undone, so these aren't the activation energies of diffusion. Climbing-image nudged elastic bands (NEBs) ran towards the likeliest neighbouring minima. A saddle was sought at each hump, and any that converged was relaxed down both sides, until saddles, or NEBs with no hump, joined the two ends, or a few rounds had run. The lowest hops found are given, with each sort of end in turn. Rates are from harmonic transition-state theory with quantum modes and no thermal expansion, times Skodje and Truhlar's tunnelling factor for a parabolic barrier. A prefactor is one saddle's rate divided by exp(−barrier/kT), so it includes the zero-point energy, which the barrier leaves out. Every method's rate has r²SCAN's prefactor, in which any other mode within 15 cm⁻¹ of zero counts as 15. The modes are the whole cell's, at the lower cutoff. Structures and charges are r²SCAN's. A metal counts as bonded to O and to H within 2.65 and 2.45 Å for In and 2.6 and 2.35 Å for Sn. A bond to O is broken or made if it passes that by 0.15 Å on both sides. Coordinates are in Å from the O, the vacant site, the H or the middle of two H.", "film's_making": "The film is modelled by 6 cubic and periodic cells of 153 atoms, with no surface and no hydrogen of their own. They're fully oxidised (In at +3, Sn at +4), so no cation dopes them, and they have no carriers. A learned potential cooled each from a melt, at 30 K/ps from 1,900 to 700 K, at no pressure. Its cations began mixed at random, and cells so small can't show whether they would separate. 6 more of this film's cells were dropped for beginning to crystallise. r²SCAN relaxed the cells to zero pressure, though a cube keeps a shear stress, mostly of 1 to 2 GPa, and aged them: it put a vacancy (neutral, and +2) or a proton at each O, or a hydride beside each metal atom, relaxed, undid that and relaxed again, and kept forms that were over 0.04 eV lower with no O–O or metal–metal bond. A wider search can still find lower ones. A sputtered or ALD film isn't made so, and its structure may differ.", "known_errors": "A random sample of defects was repeated, across some tens of amorphous oxides of In or Sn with various other cations. At the same structures, 55 r²SCAN barriers differed in VASP by 0.04 eV (root mean square; 5% of their mean). Against the RPA at the same structures, 227 barriers differed by 14% of their mean in r²SCAN, 8% in HSE06, 7% in DD-PBE0 and 18% in HISS (root mean squares). On average r²SCAN's were 7% lower, and HISS's 7% higher. The following tests are of the same methods in amorphous In–Ga–Zn oxides, and not in this film. At 34 sites r²SCAN's search was repeated with twice the effort and another seed. Of their 50 lowest barriers, 37 stayed within 0.05 eV. The rest moved by a median of 24%, and three several-fold, mostly as the defect began in another form. At the full cutoff and with opposite finite differences, 12 hops' r²SCAN prefactors moved by 0.08 of a decade (root mean square; 20%), but the harmonic approximation itself wasn't tested. Converged again in cells eight times as large, in r²SCAN at the lower cutoff, 61 barriers moved by 0.10 eV (root mean square; 12% of their mean), and most where the defect rearranges the film widely. Nine more had saddles whose filled level lay over r²SCAN's conduction edge or within 0.3 eV of it, and at least four of those ionised. Even with their electrons kept at the defect, the nine fell by 25% on average (17% in HSE06 at those structures), and two by over 75%. ", "lab_check": "Nothing that this method gives for defects in this film has been checked against measurements. Against six measured amorphous oxides with Sn or Mg, HSE06's gaps were on average 31% too narrow, and HISS's and DD-PBE0's 12 and 15% off (root mean squares). What follows is of the same method in oxides of In, Ga and Zn alone. We found no measured barrier or rate that is known to be this defect's, so these values are unchecked. Models of films' anneals and transistors' drift that were built on like calculations have missed their tests against measurements.", "cell": {"atoms": "In54 Sn6 O93", "side_Å": 12.66, "film's_density_g/cm³": 6.94}, "site": "cell 3, site 134 (In4), an O that was chosen at random, apart from its cell's others", "charges": [{"charge": "+2", "start": {"vacant_O_site_in_the_perfect_film,_which_isn't_the_chosen_one": {"its_metals_(and_how_many_O_each_has)": "Sn at 2.02 Å (5 O), In at 2.18 Å (5 O), In at 2.47 Å (6 O)", "Bader_charge_e": -1.27, "electron's_potential_energy_over_the_mean_at_O_eV": 0.18}}, "search": "17 relaxations at neighbouring places, 27 NEBs and 34 saddles", "hops": [{"hop": "the vacancy moves", "saddles_on_the_way": 2, "film's_change": {"furthest_move": "O by 2.12 Å", "move_over_0.5_Å": "7 O and 2 In", "bonds_broken": "7 In–O", "bonds_made": "5 In–O and 1 Sn–O"}, "saddle": {"its_unstable_mode_moves_most": "O", "moving_O's_metals": "In at 2.04 Å (5 O), In at 2.07 Å (6 O)", "atoms_within_3.5_Å_of_the_moving_O_xyz": "O 0.00 0.00 0.00; In -0.96 -0.08 -1.80; In -0.04 -0.29 2.04; In 2.31 -1.52 -0.12; O 1.08 0.62 -2.55; In -0.39 2.76 0.73; O 0.74 1.83 2.15; O -0.37 -2.40 1.87; O 3.11 0.51 0.00; O -2.26 -0.48 2.20; O -1.26 -2.13 -2.16; O 2.17 -0.63 2.39; In -0.87 -3.19 -0.08; O 1.15 3.03 -0.73; O 0.95 -3.11 -1.09", "imaginary_wavenumber_cm⁻¹": 165}, "end": {"metals_about_the_emptied_site": "In4"}, "end_over_the_start_eV": {"r²SCAN": 0.03, "HSE06": 0.06, "DD-PBE0": 0.07, "HISS": 0.11, "HSE06, relaxed": 0.01}, "barrier_eV": {"r²SCAN": 0.75, "HSE06": 0.87, "DD-PBE0": 0.87, "HISS": 1.04, "HSE06, relaxed": 0.83}, "barrier's_range_across_methods": {"eV": 0.29, "percent_of_their_mean": 33}, "zero-point_change_eV": -0.07, "rates": {"100 °C": {"prefactor_THz": 520.0, "log10_of_the_rate_per_second": {"r²SCAN": 4.6, "HSE06": 3.0, "DD-PBE0": 3.0, "HISS": 0.7, "HSE06, relaxed": 3.5}, "range_in_decades": 3.9}, "250 °C": {"prefactor_THz": 440.0, "log10_of_the_rate_per_second": {"r²SCAN": 7.4, "HSE06": 6.3, "DD-PBE0": 6.3, "HISS": 4.7, "HSE06, relaxed": 6.6}, "range_in_decades": 2.8}, "400 °C": {"prefactor_THz": 410.0, "log10_of_the_rate_per_second": {"r²SCAN": 9.0, "HSE06": 8.1, "DD-PBE0": 8.1, "HISS": 6.8, "HSE06, relaxed": 8.4}, "range_in_decades": 2.2}}}, {"hop": "the vacancy moves", "saddles_on_the_way": 2, "at_the_highest": "a rearrangement on the way", "film's_change": {"furthest_move": "O by 1.82 Å", "move_over_0.5_Å": "7 O and 7 In", "bonds_broken": "10 In–O", "bonds_made": "12 In–O and 1 Sn–O"}, "saddle": {"its_unstable_mode_moves_most": "In", "moving_O's_metals": "In at 2.12 Å (6 O), In at 2.18 Å (5 O), In at 2.31 Å (6 O), In at 2.51 Å (5 O)", "atoms_within_3.5_Å_of_the_moving_O_xyz": "O 0.00 0.00 0.00; In -1.06 -1.71 0.65; In -1.24 1.36 1.17; In 2.26 -0.24 0.40; In 0.12 -0.62 -2.43; In 0.93 2.11 -1.33; O 2.03 0.23 -1.77; O -0.65 -2.33 -1.49; O -0.65 2.80 -0.19; O -2.05 -0.28 2.20; O 1.92 -2.36 0.18; O 2.31 1.99 0.31; O -0.17 1.39 -2.94; O 2.11 0.31 2.47; O -0.09 -2.21 2.56; O -3.12 1.30 -0.03; O 0.03 2.42 2.52", "imaginary_wavenumber_cm⁻¹": 12}, "end": {"metals_about_the_emptied_site": "In4"}, "end_over_the_start_eV": {"r²SCAN": 0.82, "HSE06": 0.86, "DD-PBE0": 0.87, "HISS": 0.92, "HSE06, relaxed": 0.84}, "barrier_eV": {"r²SCAN": 1.02, "HSE06": 1.0, "DD-PBE0": 1.02, "HISS": 1.04, "HSE06, relaxed": 1.0}, "barrier's_range_across_methods": {"eV": 0.04, "percent_of_their_mean": 4}, "zero-point_change_eV": 0.0, "rates": {"100 °C": {"prefactor_THz": 6.7, "log10_of_the_rate_per_second": {"r²SCAN": -0.9, "HSE06": -0.7, "DD-PBE0": -0.9, "HISS": -1.2, "HSE06, relaxed": -0.6}, "range_in_decades": 0.5}, "250 °C": {"prefactor_THz": 7.1, "log10_of_the_rate_per_second": {"r²SCAN": 3.0, "HSE06": 3.2, "DD-PBE0": 3.1, "HISS": 2.9, "HSE06, relaxed": 3.3}, "range_in_decades": 0.4}, "400 °C": {"prefactor_THz": 7.2, "log10_of_the_rate_per_second": {"r²SCAN": 5.2, "HSE06": 5.3, "DD-PBE0": 5.2, "HISS": 5.1, "HSE06, relaxed": 5.4}, "range_in_decades": 0.3}}}, {"hop": "the vacancy moves", "saddles_on_the_way": 2, "film's_change": {"furthest_move": "O by 2.61 Å", "move_over_0.5_Å": "6 O and 2 In", "bonds_broken": "6 In–O and 1 Sn–O", "bonds_made": "5 In–O and 1 Sn–O"}, "saddle": {"its_unstable_mode_moves_most": "O", "moving_O's_metals": "In at 2.03 Å (5 O), In at 2.10 Å (5 O), In at 2.25 Å (7 O)", "atoms_within_3.5_Å_of_the_moving_O_xyz": "O 0.00 0.00 0.00; In 1.20 1.56 -0.50; In -1.88 -0.86 -0.37; In 1.37 -1.65 0.66; O -0.83 -2.06 1.09; O 2.32 0.54 0.96; O -2.27 1.27 -1.08; In 0.41 0.38 2.78; O 1.72 -2.24 -1.37; O -0.10 2.88 -1.45; O -1.71 -1.18 -2.59; O 1.51 -1.37 2.78", "imaginary_wavenumber_cm⁻¹": 153}, "end": {"metals_about_the_emptied_site": "In3Sn"}, "end_over_the_start_eV": {"r²SCAN": -0.15, "HSE06": -0.19, "DD-PBE0": -0.18, "HISS": -0.22, "HSE06, relaxed": -0.21}, "barrier_eV": {"r²SCAN": 1.05, "HSE06": 1.08, "DD-PBE0": 1.08, "HISS": 1.16, "HSE06, relaxed": 1.04}, "barrier's_range_across_methods": {"eV": 0.13, "percent_of_their_mean": 12}, "zero-point_change_eV": -0.03, "rates": {"100 °C": {"prefactor_THz": 61.0, "log10_of_the_rate_per_second": {"r²SCAN": -0.4, "HSE06": -0.7, "DD-PBE0": -0.8, "HISS": -1.9, "HSE06, relaxed": -0.2}, "range_in_decades": 1.7}, "250 °C": {"prefactor_THz": 59.0, "log10_of_the_rate_per_second": {"r²SCAN": 3.6, "HSE06": 3.4, "DD-PBE0": 3.4, "HISS": 2.6, "HSE06, relaxed": 3.8}, "range_in_decades": 1.2}, "400 °C": {"prefactor_THz": 59.0, "log10_of_the_rate_per_second": {"r²SCAN": 5.9, "HSE06": 5.7, "DD-PBE0": 5.7, "HISS": 5.1, "HSE06, relaxed": 6.0}, "range_in_decades": 1.0}}}]}], "note_on_the_runs": "A run of rough relaxations has up to four, with the time of all and the steps of the longest.", "run_times": ["rough r²SCAN relaxations of a search, in our DFT code, 9 runs (152 atoms): 175 to 640 s each on 4 vCPUs (AMD EPYC, Intel Xeon).", "rough r²SCAN bands, with their saddles and descents, in our DFT code, 34 runs (152 atoms): 244 to 5,130 s each on 4 vCPUs (AMD EPYC, Intel Xeon).", "r²SCAN saddle search and single point, in our DFT code, 3 runs (152 atoms): 184 to 470 s each on 8 vCPUs (AMD EPYC, Intel Xeon).", "single points in HSE06, DD-PBE0, HISS, with the search for lower states, in our DFT code, 6 runs (152 atoms): 36 to 70 s each on one H100.", "HSE06 saddle search and single point, in our DFT code, 3 runs (152 atoms): 35 to 41 s each on one H100.", "r²SCAN relaxation and single point, in our DFT code, 4 runs (152 atoms): 332 to 632 s each on 8 vCPUs (Intel Xeon).", "HSE06 relaxation and single point, in our DFT code, 3 runs (152 atoms): 21 to 25 s each on one H100.", "the whole cell's rough r²SCAN force constants, by finite differences, in our DFT code, 4 runs (152 atoms): 151 to 173 s each on one H100."]}